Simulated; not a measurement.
{"property": "segregation of a dopant, solute or vacancy to a planar fault", "host": "SiC", "host_structure": "4H", "fault": "double Shockley stacking fault (6,2) on (0 0 0 1)", "guest": "Pb on a site of Si, neutral", "series": ["Guests on sites of Si at the double Shockley stacking fault (6,2) on (0 0 0 1) in 4H-SiC"], "definition": "A segregation energy is that of the cell with the guest at a site, less that with it at the reference, 13.5 Å from the fault's middle. A negative one means that the fault binds the guest. The fault's numbers are Zhdanov's, counted towards the Si face. The record is for this charge alone, which needn't be the stable one. The perfect crystal has two unlike sites, and the reference is the lower, which is hexagonal. Far from the fault the cubic one lies 0.092 eV higher in r²SCAN, and that much of such a site's energy isn't the fault's doing.", "method": "r²SCAN in VASP 6.6.1, with plane waves and PAW, in a fixed periodic cell of 288 sites, in which the faults lie 30 Å apart and the guest 10.7 Å from its images. The learned potential PET-MAD, which knows no charge, relaxed 24 starts, with the guest or its neighbours pushed off each site. r²SCAN relaxed every atom, from each ideal site, shaken and without symmetry. It took the PAW files C, Si and Pb_d, and our own optimiser moved the atoms. Any Bader charges are critic2's, on VASP's grid, and any moments are within the PAW spheres. The plane waves had a cutoff of 500 eV, with Gaussian smearing of 0.01 eV, and energies are taken to zero width. The k-mesh was 2×2×1, shifted off Γ. Each final structure was run with and without spin, unless it had closed shells and a gap of over 0.4 eV, and the lower state kept. HSE06 and PBEsol repeated the main sites as single points on r²SCAN's structures, at 500 and 500 eV. The structures were scaled by 1.001 for PBEsol, which brings the pure host to that functional's own volume. HSE06 began from r²SCAN's spin, at the one k-point (¼, ¼, ¼) and with a coarser grid for the orbitals, and its energies add r²SCAN's change from those to its own mesh and grid. There is no spin–orbit coupling, and no vibration or temperature. Neighbours are listed out to 2.30 Å, or to 1.22 times the nearest one's distance if that is more. The clean fault's and the perfect crystal's values are from smaller cells, with their own meshes and cutoffs.", "known_errors": "No segregation energy has been checked against a measurement. Wider or longer cells moved ten guests' energies by 0.003 eV (3%) on average, and at most by 0.019. A search with about three times the starts, and harder shakes, changed one of 32 cases drawn at random by over 0.01 eV: an interstitial H, by 0.08. None of those guests had a lone pair. Any checks and tests that are quoted were made in another program, our DFT code, on like cells. On 33 cases in semiconductors, the two programs' segregation energies differed on average by 0.005 eV (2%) in r²SCAN and 0.004 (2%) in HSE06, and at most by 0.04 of 1.5 eV.", "segregation_energy_on_the_site_nearest_the_fault's_middle_eV": {"r2SCAN": 0.046, "HSE06": 0.043, "PBEsol": 0.038}, "agreement": "The methods agree on the sign. They span 0.008, or 19% of their mean size.", "lowest_site_near_the_fault": {"height_ang": 1.57, "segregation_energy_eV": {"r2SCAN": 0.045, "HSE06": 0.042, "PBEsol": 0.037}}, "sites": [{"height_ang": -0.95, "segregation_energy_eV": {"r2SCAN": 0.046, "HSE06": 0.043, "PBEsol": 0.038}, "r2SCAN": {"without_the_guest": {"stacking": "cubic", "neighbours_ang": "3 C at 1.883, 1 C at 1.888"}, "neighbours_ang": "3 C at 2.147, 1 C at 2.155", "move_off_the_site_ang": 0.0, "bader_charge_e": 1.1, "gap_on_a_mesh_that_misses_the_band_edges_eV": 2.33}}, {"height_ang": 1.57, "segregation_energy_eV": {"r2SCAN": 0.045, "HSE06": 0.042, "PBEsol": 0.037}, "r2SCAN": {"without_the_guest": {"stacking": "cubic", "neighbours_ang": "3 C at 1.883, 1 C at 1.888"}, "neighbours_ang": "3 C at 2.147, 1 C at 2.155", "move_off_the_site_ang": 0.0, "bader_charge_e": 1.1, "gap_on_a_mesh_that_misses_the_band_edges_eV": 2.36}}, {"height_ang": -3.46, "segregation_energy_eV": {"r2SCAN": 0.048}, "r2SCAN": {"without_the_guest": {"stacking": "cubic", "neighbours_ang": "3 C at 1.883, 1 C at 1.888"}, "neighbours_ang": "3 C at 2.147, 1 C at 2.154", "move_off_the_site_ang": 0.0, "bader_charge_e": 1.1, "gap_on_a_mesh_that_misses_the_band_edges_eV": 2.28}}, {"height_ang": 4.08, "segregation_energy_eV": {"r2SCAN": 0.053}, "r2SCAN": {"without_the_guest": {"stacking": "cubic", "neighbours_ang": "4 C at 1.884"}, "neighbours_ang": "3 C at 2.147, 1 C at 2.154", "move_off_the_site_ang": 0.0, "bader_charge_e": 1.1, "gap_on_a_mesh_that_misses_the_band_edges_eV": 2.35}}, {"height_ang": -13.53, "role": "the reference", "stands_at_eV": 0.0, "r2SCAN": {"without_the_guest": {"stacking": "hexagonal", "neighbours_ang": "3 C at 1.885, 1 C at 1.892"}, "neighbours_ang": "3 C at 2.150, 1 C at 2.155", "move_off_the_site_ang": 0.01, "bader_charge_e": 1.1, "gap_on_a_mesh_that_misses_the_band_edges_eV": 2.28}}, {"height_ang": 14.15, "segregation_energy_eV": {"r2SCAN": 0.092}, "r2SCAN": {"without_the_guest": {"stacking": "cubic", "neighbours_ang": "4 C at 1.883"}, "neighbours_ang": "4 C at 2.149", "move_off_the_site_ang": 0.02, "bader_charge_e": 1.1, "gap_on_a_mesh_that_misses_the_band_edges_eV": 2.3}}], "relaxation_volume_at_the_reference_from_the_cell's_pressure_r2SCAN_ang3": 12.4, "clean_fault_r2SCAN": {"energy_mJ_per_m2": -1.0, "expansion_along_the_normal_ang": -0.014, "volume_for_each_site_ang3": 10.31}, "perfect_crystal_r2SCAN": {"space_group": "P6_3mc (186)", "unstrained_cell_to_which_the_indices_refer": {"a_ang": 3.076, "b_ang": 3.076, "c_ang": 10.071, "alpha": 90.0, "beta": 90.0, "gamma": 120.0}, "bulk_modulus_at_fixed_shape_and_sites_GPa": 228, "unstrained_gap_on_its_own_denser_mesh_eV": 2.61}, "structures_r2SCAN": {"about": "The atoms are those nearest the guest, in Å from it, with z along the fault's normal.", "cell_ang": [[9.228, -5.328, 0.0], [0.0, 10.655, 0.0], [-1.538, 0.888, 30.199]], "at_a_height_of_-0.95_ang": ["Pb 0.000 0.000 0.000", "C 1.751 -1.011 -0.722", "C -1.751 -1.012 -0.722", "C 0.001 2.022 -0.723", "C 0.001 0.000 2.155", "Si -1.555 2.718 -0.011", "Si 1.555 2.719 -0.011", "Si -1.576 -2.707 -0.011", "Si -3.132 -0.013 -0.011", "Si 3.133 -0.013 -0.011", "Si 1.578 -2.706 -0.011", "Si 1.560 0.900 2.574", "Si -1.559 0.900 2.574", "Si 0.001 -1.801 2.574", "Si 1.577 -0.910 -2.566", "Si -1.576 -0.911 -2.566", "Si 0.000 1.820 -2.566"], "at_the_reference": ["Pb 0.000 0.000 0.000", "C 0.000 2.021 -0.732", "C -1.750 -1.010 -0.732", "C 1.750 -1.010 -0.732", "C 0.000 0.000 2.155", "Si 1.550 2.721 -0.015", "Si 3.131 -0.018 -0.015", "Si -1.581 -2.703 -0.015", "Si 1.581 -2.703 -0.015", "Si -3.131 -0.018 -0.015", "Si -1.550 2.721 -0.015", "Si 0.000 1.803 2.578", "Si -1.561 -0.901 2.578", "Si 1.561 -0.901 2.577", "Si -1.576 -0.910 -2.574", "Si 0.000 1.820 -2.574", "Si 1.576 -0.910 -2.574"]}, "run_times": ["r²SCAN relaxation of the perfect crystal, in VASP (8 atoms): 614 s on 16 vCPUs (AMD EPYC).", "r²SCAN relaxation of a fault, with single points of it and of the perfect crystal, in VASP (24 atoms): 540 s on 32 vCPUs (AMD EPYC).", "a search of a guest's sites and forms on the learned potential PET-MAD (288 atoms): 185 s on 16 vCPUs (AMD EPYC).", "r²SCAN runs of the wide cell without a guest, in VASP, 2 runs (288 atoms): 859 to 5,371 s each on 32 vCPUs (AMD EPYC, Intel Xeon).", "r²SCAN relaxation and single point of a guest at one site, in VASP, 6 runs (288 atoms): 3,182 to 6,228 s each on 32 vCPUs (AMD EPYC).", "HSE06 single points on r²SCAN's structures, in VASP, 3 runs (288 atoms): 2,531 to 3,381 s each on 32 vCPUs (AMD EPYC).", "PBEsol search for the perfect crystal's volume, in VASP (8 atoms): 41 s on 16 vCPUs (AMD EPYC).", "PBEsol single points on r²SCAN's structures, in VASP, 3 runs (288 atoms): 368 to 598 s each on 32 vCPUs (AMD EPYC, Intel Xeon)."]}